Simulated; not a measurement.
{"series": "Thermal ALD on NiSi(010) with SiHCl3 and then H2", "what_changes": "the metal's precursor", "about": "These values are gathered from the members' own records, and the series may have further members that aren't given here. A pair of members is compared in the methods that have both. The methods disagree on it if two put it in opposite orders, each by more than any stated margin, and it's otherwise too close to tell if one is within that margin. Signs are counted likewise. A percentage is null where the mean size is within the margin. Agreement between methods doesn't show that they're right.", "quantities": [{"quantity": "the lowest temperature at which the precursor by itself goes on depositing its metal, or a carbide, nitride, oxide or phosphide of it, in K", "methods_and_checks": ["Our own mean-field simulations of thermal ALD on one face of the film, every 25 °C from 50 to 650 °C, with rate constants from plane-wave DFT: rev-vdW-DF2's structures and vibrations, and each functional's single points. Doses are 10 Pa of the precursor for 2 s and 100 Pa of each co-reactant for 10 s. optB88-vdW is close kin to rev-vdW-DF2, and RPBE has no dispersion, which can give a molecule a false barrier to landing. The model has only the film's own surface and buries free carbon only where a quantity says so, so it can miss the decomposition that ends a real window. It assumes that by-products never return, so that an uphill cycle can run, that a dose of Si or B limits itself, and that just one layer of a compound film can react in a cycle, and mixes freely. It also assumes that H and a co-reactant's own species don't crowd the precursor's, though in DFT's layers they do. Many windows rest on that, so a note gives rev-vdW-DF2's value with shared crowding where it differs. Each cycle has its own list of steps, whose choice can change a carbon-bearing precursor's growth hundreds of times, and decide whether there is any. A full layer can jam, since a step's products need their whole size in it, which can give a false lack of growth. Growth can be very sensitive to those sizes: making one residue 7% smaller cut one cycle's a hundredfold, and giving fragments that differ only in H their own sizes, in place of one, moved some onsets by over 200 K, in several functionals alike. Growth counts as the film's where it's near its composition, the precursor doesn't go on depositing with its residues, and no one foreign solid stays favoured, with over one atom a nm² of its foreign elements on the face, through all the doses (in unlimited growth, the precursor's) of the last cycle, or of most of the last ones where they swing. One usually is after some dose, so a real film may be impure. Growth doesn't count as self-limited where a longer dose of the precursor, or of a co-reactant with Al or Zn, was found to raise the deposit steeply, to several layers. All four functionals put every checked deposition from a halide, a carbonyl or RuO4 too far uphill, by about half of its enthalpy's mean size, so a lack of growth, or etching, may be false even where they agree. This model missed our pass mark against published processes (70% of each outcome right, and temperatures within 50 K, better than guessing their median and 75% in order). So did an earlier version, whose cases guided its changes. It ran at its own doses, on flat faces, and is fitted to no case, but wasn't built blind to any. Growth counted, self-limited or not, at any temperature that the paper tried, unless one foreign solid stayed favoured. The figures are rev-vdW-DF2's. Its new cases are too few for a pass. Of 6 processes that grew the metal, it grew it in 3, but all of those are just old cases with one more dose. In 6 that grew an oxide or a nitride, it grew no metal, but nothing else either. For 7 precursors, its temperatures of decomposition were a mean 219 K from the published ones (42% of the absolute temperature; +162 K with its sign), or 120 K (23%; +40 K) if their carbon can become graphite, against 85 K for guessing their median. Many of the published ones are only upper bounds, and one is disputed. On the old cases, which are no test of the changes, it grew the metal in 19 of the 24 that did (RPBE in 4, and rev-vdW-DF2 in 2 if every adsorbate crowds every other), and wrongly in 3 of the 11 that didn't. It was off by 78 K (16%; +58 K) in 18 lowest reported temperatures of growth, against 47 K for guessing, and by 267 K (50%; +255 K) in 8 of decomposition, or 126 K (24%; +37 K) with graphite, against 86 K. Temperatures outside 50 to 650 °C count as those ends, and without graphite 9 of the 15 precursors didn't decompose below 650 °C. Most of the processes that grew the metal burn the ligands of Ru, Rh or Ir, and none confirms the model's growth from a chloride, or of a silicide or an aluminide. The model also missed our pass mark on published processes for Co, Cu, Ni, Pt, W and four nitrides, with no silicide or aluminide among them. They were listed beforehand, but the model was then changed after runs on closely related cycles, and a few weren't calculated. In rev-vdW-DF2 it grew the metal in 13 of 15 that did (7 if every adsorbate crowds every other, and 4 in RPBE), though two of those were only a Cu precursor's own decomposition. The count stayed at 13 until more of nitrogen's steps were added, which made it 14, but that came after these results had been seen, so the gain is no test. It grew the metal in just 2 of 12 more that had been set aside as poorer tests. It grew a conducting nitride in 2 of 10 that did, and only from 450 °C. Of 28 that gave an oxide, another nitride or nothing, it wrongly grew the conductor in 11 (4 with that crowding), and nothing in 14. With O₂ or O₃ as the only co-reactant, all 12 processes of Co, Cu, Ni and W really gave oxides, but it gave the metal in 7. It was off by a mean 122 K (23% of the absolute temperature; +89 K with its sign) in 11 lowest reported temperatures of growth, most of all on the nitrides, against 79 K for guessing their median. In 11 temperatures of decomposition, many only bounds and none on Cu or Ni, it was off by 264 K (51%; +264 K), or 135 K (26%; +84 K) with graphite, against 66 K. Those figures count as 650 °C the 2 that didn't grow below that, and the 7 that didn't decompose (1 with graphite)."], "members": [{"member": "Ni(CH2CHCH2)2", "note": "Any metal from the precursor by itself grows at this compound face's rates, though it would soon cover the face, so such growth may be false. As the precursor lands, a ligand already lets go of much of its hold on the metal, so its binding includes that, and its first barriers aren't those of the whole molecule. Whether a search finds such a form is partly chance, and can make similar precursors' binding differ by over 2 eV. The precursor's carbon has no sink in the model's main runs, so any that stays shuts the face, and limits the growth by assumption. A lack of deposition by the precursor alone, or a window's upper end, is therefore no sign that it's stable. In the other limit, if its carbon can also become graphite with no barrier, which may be too easy, the precursor alone first goes on depositing at 150 °C in rev-vdW-DF2. Only bare C atoms and chains become graphite, so any other fragments can jam the face, and delay that by over 100 K. Near or below the simulated amounts of Ni*, DFT's layers rebuild the face or react, so their saturation is unsure, and a real face may go on reacting.", "rev-vdW-DF2": 448.0, "r²SCAN+rVV10": 498.0}, {"member": "Ni(CH2CHCH2)Cp", "note": "With shared crowding, 598 K. Any metal from the precursor by itself grows at this compound face's rates, though it would soon cover the face, so such growth may be false. As the precursor lands, a ligand already lets go of much of its hold on the metal, so its binding includes that, and its first barriers aren't those of the whole molecule. Whether a search finds such a form is partly chance, and can make similar precursors' binding differ by over 2 eV. The precursor's carbon has no sink in the model's main runs, so any that stays shuts the face, and limits the growth by assumption. A lack of deposition by the precursor alone, or a window's upper end, is therefore no sign that it's stable. In the other limit, if its carbon can also become graphite with no barrier, which may be too easy, the precursor alone first goes on depositing at 175 °C in rev-vdW-DF2. Only bare C atoms and chains become graphite, so any other fragments can jam the face, and delay that by over 100 K. Near or below the simulated amounts of Ni*, DFT's layers rebuild the face or react, so their saturation is unsure, and a real face may go on reacting.", "rev-vdW-DF2": 798.0, "r²SCAN+rVV10": 873.0, "optB88-vdW": 773.0, "RPBE": 548.0}, {"member": "Ni(CO)4", "note": "Perhaps lower in rev-vdW-DF2 and optB88-vdW. Any metal from the precursor by itself grows at this compound face's rates, though it would soon cover the face, so such growth may be false. The precursor's carbon has no sink in the model's main runs, so any that stays shuts the face, and limits the growth by assumption. A lack of deposition by the precursor alone, or a window's upper end, is therefore no sign that it's stable. In the other limit, if its carbon can also become graphite with no barrier, which may be too easy, the precursor alone first goes on depositing at 50 °C in rev-vdW-DF2. Only bare C atoms and chains become graphite, so any other fragments can jam the face, and delay that by over 100 K. Near or below the simulated amounts of Ni*, DFT's layers rebuild the face or react, so their saturation is unsure, and a real face may go on reacting.", "r²SCAN+rVV10": 348.0, "RPBE": 598.0}, {"member": "Ni(EtCp)2", "note": "No temperature can be given in r²SCAN+rVV10 and RPBE. With shared crowding, 448 K. Any metal from the precursor by itself grows at this compound face's rates, though it would soon cover the face, so such growth may be false. The precursor's carbon has no sink in the model's main runs, so any that stays shuts the face, and limits the growth by assumption. A lack of deposition by the precursor alone, or a window's upper end, is therefore no sign that it's stable. In the other limit, if its carbon can also become graphite with no barrier, which may be too easy, the precursor alone first goes on depositing at 400 °C in rev-vdW-DF2. Only bare C atoms and chains become graphite, so any other fragments can jam the face, and delay that by over 100 K. Near or below the simulated amounts of Ni*, DFT's layers rebuild the face or react, so their saturation is unsure, and a real face may go on reacting.", "rev-vdW-DF2": 723.0}, {"member": "Ni(Me-amd)2", "note": "Any metal from the precursor by itself grows at this compound face's rates, though it would soon cover the face, so such growth may be false. As the precursor lands, a ligand already lets go of much of its hold on the metal, so its binding includes that, and its first barriers aren't those of the whole molecule. Whether a search finds such a form is partly chance, and can make similar precursors' binding differ by over 2 eV. The precursor's carbon has no sink in the model's main runs, so any that stays shuts the face, and limits the growth by assumption. A lack of deposition by the precursor alone, or a window's upper end, is therefore no sign that it's stable. In the other limit, if its carbon can also become graphite with no barrier, which may be too easy, the precursor alone first goes on depositing at 175 °C in rev-vdW-DF2. Only bare C atoms and chains become graphite, so any other fragments can jam the face, and delay that by over 100 K. Near or below the simulated amounts of Ni*, DFT's layers rebuild the face or react, so their saturation is unsure, and a real face may go on reacting.", "rev-vdW-DF2": 448.0, "optB88-vdW": 448.0, "RPBE": 423.0}, {"member": "Ni(PF3)4", "note": "None up to 923 K in rev-vdW-DF2, r²SCAN+rVV10, optB88-vdW and RPBE. Near or below the simulated amounts of Ni*, DFT's layers rebuild the face or react, so their saturation is unsure, and a real face may go on reacting."}, {"member": "Ni(acac)2", "note": "No temperature can be given in rev-vdW-DF2, r²SCAN+rVV10, optB88-vdW and RPBE. As the precursor lands, a ligand already lets go of much of its hold on the metal, so its binding includes that, and its first barriers aren't those of the whole molecule. Whether a search finds such a form is partly chance, and can make similar precursors' binding differ by over 2 eV. The precursor's carbon has no sink in the model's main runs, so any that stays shuts the face, and limits the growth by assumption. A lack of deposition by the precursor alone, or a window's upper end, is therefore no sign that it's stable. In the other limit, if its carbon can also become graphite with no barrier, which may be too easy, the precursor alone still stops up to 650 °C in rev-vdW-DF2. Other residues, or fragments that don't reach bare C, can still shut the face, so that is no sign of stability either. Near or below the simulated amounts of Ni* and O*, DFT's layers rebuild the face or react, so their saturation is unsure, and a real face may go on reacting."}, {"member": "Ni(dmap)2", "note": "Any metal from the precursor by itself grows at this compound face's rates, though it would soon cover the face, so such growth may be false. As the precursor lands, a ligand already lets go of much of its hold on the metal, so its binding includes that, and its first barriers aren't those of the whole molecule. Whether a search finds such a form is partly chance, and can make similar precursors' binding differ by over 2 eV. The precursor's carbon has no sink in the model's main runs, so any that stays shuts the face, and limits the growth by assumption. A lack of deposition by the precursor alone, or a window's upper end, is therefore no sign that it's stable. In the other limit, if its carbon can also become graphite with no barrier, which may be too easy, the precursor alone first goes on depositing at 200 °C in rev-vdW-DF2. Only bare C atoms and chains become graphite, so any other fragments can jam the face, and delay that by over 100 K. Near or below the simulated amounts of Ni* and O*, DFT's layers rebuild the face or react, so their saturation is unsure, and a real face may go on reacting.", "r²SCAN+rVV10": 498.0, "RPBE": 498.0}, {"member": "Ni(iPr-amd)2", "note": "No temperature can be given in optB88-vdW and RPBE. With shared crowding, 623 K. Any metal from the precursor by itself grows at this compound face's rates, though it would soon cover the face, so such growth may be false. As the precursor lands, a ligand already lets go of much of its hold on the metal, so its binding includes that, and its first barriers aren't those of the whole molecule. Whether a search finds such a form is partly chance, and can make similar precursors' binding differ by over 2 eV. The precursor's carbon has no sink in the model's main runs, so any that stays shuts the face, and limits the growth by assumption. A lack of deposition by the precursor alone, or a window's upper end, is therefore no sign that it's stable. In the other limit, if its carbon can also become graphite with no barrier, which may be too easy, the precursor alone still stops up to 650 °C in rev-vdW-DF2. Other residues, or fragments that don't reach bare C, can still shut the face, so that is no sign of stability either. Near or below the simulated amounts of Ni*, DFT's layers rebuild the face or react, so their saturation is unsure, and a real face may go on reacting.", "rev-vdW-DF2": 873.0, "r²SCAN+rVV10": 923.0}, {"member": "Ni(iPr-dad)2", "note": "With shared crowding, none. Any metal from the precursor by itself grows at this compound face's rates, though it would soon cover the face, so such growth may be false. The precursor's carbon has no sink in the model's main runs, so any that stays shuts the face, and limits the growth by assumption. A lack of deposition by the precursor alone, or a window's upper end, is therefore no sign that it's stable. In the other limit, if its carbon can also become graphite with no barrier, which may be too easy, the precursor alone first goes on depositing at 625 °C in rev-vdW-DF2. Only bare C atoms and chains become graphite, so any other fragments can jam the face, and delay that by over 100 K. Near or below the simulated amounts of Ni*, DFT's layers rebuild the face or react, so their saturation is unsure, and a real face may go on reacting.", "r²SCAN+rVV10": 823.0, "optB88-vdW": 873.0}, {"member": "Ni(tmeda)Cl2", "note": "Any metal from the precursor by itself grows at this compound face's rates, though it would soon cover the face, so such growth may be false. The precursor's carbon has no sink in the model's main runs, so any that stays shuts the face, and limits the growth by assumption. A lack of deposition by the precursor alone, or a window's upper end, is therefore no sign that it's stable. Only bare C atoms and chains become graphite, so any other fragments can jam the face, and delay that by over 100 K. Each functional takes free Ni(tmeda)Cl2 at its own lowest spin, with 0 unpaired electrons in rev-vdW-DF2, but 2 in r²SCAN+rVV10 and 2 in RPBE. On the face they all began from rev-vdW-DF2's spin, so one that favours another may bind it too weakly, by up to several tenths of an eV. Near or below the simulated amounts of Ni*, DFT's layers rebuild the face or react, so their saturation is unsure, and a real face may go on reacting."}, {"member": "NiCl2", "note": "For this halide the functionals may err downhill. rev-vdW-DF2's enthalpy of NiCl2(g) → Ni(s) + Cl2(g) at 25 °C is 0.29 eV, 63% under CCSD(T)'s 0.78 (which uses the metal's measured sublimation), and optB88-vdW's is near it. So their growth, above all by the precursor alone, may be false or begin too cold. Any metal from the precursor by itself grows at this compound face's rates, though it would soon cover the face, so such growth may be false. In rev-vdW-DF2 NiCl2's dose is over 10,000 times its vapour pressure at 50 to 275 °C, so it would probably just condense there. The model doesn't let it, so any growth there may be false. Near or below the simulated amounts of Ni*, DFT's layers rebuild the face or react, so their saturation is unsure, and a real face may go on reacting.", "rev-vdW-DF2": 448.0, "r²SCAN+rVV10": 923.0, "optB88-vdW": 498.0, "RPBE": 898.0}, {"member": "NiCp(NO)", "note": "Any metal from the precursor by itself grows at this compound face's rates, though it would soon cover the face, so such growth may be false. The precursor's carbon has no sink in the model's main runs, so any that stays shuts the face, and limits the growth by assumption. A lack of deposition by the precursor alone, or a window's upper end, is therefore no sign that it's stable. In the other limit, if its carbon can also become graphite with no barrier, which may be too easy, the precursor alone still stops up to 650 °C in rev-vdW-DF2. Other residues, or fragments that don't reach bare C, can still shut the face, so that is no sign of stability either. Near or below the simulated amounts of Ni* and O*, DFT's layers rebuild the face or react, so their saturation is unsure, and a real face may go on reacting.", "rev-vdW-DF2": 823.0, "r²SCAN+rVV10": 873.0, "optB88-vdW": 823.0, "RPBE": 823.0}, {"member": "NiCp2", "note": "No temperature can be given in r²SCAN+rVV10 and RPBE. Any metal from the precursor by itself grows at this compound face's rates, though it would soon cover the face, so such growth may be false. The precursor's carbon has no sink in the model's main runs, so any that stays shuts the face, and limits the growth by assumption. A lack of deposition by the precursor alone, or a window's upper end, is therefore no sign that it's stable. In the other limit, if its carbon can also become graphite with no barrier, which may be too easy, the precursor alone first goes on depositing at 375 °C in rev-vdW-DF2. Only bare C atoms and chains become graphite, so any other fragments can jam the face, and delay that by over 100 K. Near or below the simulated amounts of Ni*, DFT's layers rebuild the face or react, so their saturation is unsure, and a real face may go on reacting.", "rev-vdW-DF2": 723.0, "optB88-vdW": 723.0}]}, {"quantity": "the lowest temperature at which one dose of the precursor by itself leaves a C atom a nm² in broken ligands, in K", "methods_and_checks": ["Our own mean-field simulations of thermal ALD on one face of the film, every 25 °C from 50 to 650 °C, with rate constants from plane-wave DFT: rev-vdW-DF2's structures and vibrations, and each functional's single points. Doses are 10 Pa of the precursor for 2 s and 100 Pa of each co-reactant for 10 s. optB88-vdW is close kin to rev-vdW-DF2, and RPBE has no dispersion, which can give a molecule a false barrier to landing. The model has only the film's own surface and buries free carbon only where a quantity says so, so it can miss the decomposition that ends a real window. It assumes that by-products never return, so that an uphill cycle can run, that a dose of Si or B limits itself, and that just one layer of a compound film can react in a cycle, and mixes freely. It also assumes that H and a co-reactant's own species don't crowd the precursor's, though in DFT's layers they do. Many windows rest on that, so a note gives rev-vdW-DF2's value with shared crowding where it differs. Each cycle has its own list of steps, whose choice can change a carbon-bearing precursor's growth hundreds of times, and decide whether there is any. A full layer can jam, since a step's products need their whole size in it, which can give a false lack of growth. Growth can be very sensitive to those sizes: making one residue 7% smaller cut one cycle's a hundredfold, and giving fragments that differ only in H their own sizes, in place of one, moved some onsets by over 200 K, in several functionals alike. Growth counts as the film's where it's near its composition, the precursor doesn't go on depositing with its residues, and no one foreign solid stays favoured, with over one atom a nm² of its foreign elements on the face, through all the doses (in unlimited growth, the precursor's) of the last cycle, or of most of the last ones where they swing. One usually is after some dose, so a real film may be impure. Growth doesn't count as self-limited where a longer dose of the precursor, or of a co-reactant with Al or Zn, was found to raise the deposit steeply, to several layers. All four functionals put every checked deposition from a halide, a carbonyl or RuO4 too far uphill, by about half of its enthalpy's mean size, so a lack of growth, or etching, may be false even where they agree. This model missed our pass mark against published processes (70% of each outcome right, and temperatures within 50 K, better than guessing their median and 75% in order). So did an earlier version, whose cases guided its changes. It ran at its own doses, on flat faces, and is fitted to no case, but wasn't built blind to any. Growth counted, self-limited or not, at any temperature that the paper tried, unless one foreign solid stayed favoured. The figures are rev-vdW-DF2's. Its new cases are too few for a pass. Of 6 processes that grew the metal, it grew it in 3, but all of those are just old cases with one more dose. In 6 that grew an oxide or a nitride, it grew no metal, but nothing else either. For 7 precursors, its temperatures of decomposition were a mean 219 K from the published ones (42% of the absolute temperature; +162 K with its sign), or 120 K (23%; +40 K) if their carbon can become graphite, against 85 K for guessing their median. Many of the published ones are only upper bounds, and one is disputed. On the old cases, which are no test of the changes, it grew the metal in 19 of the 24 that did (RPBE in 4, and rev-vdW-DF2 in 2 if every adsorbate crowds every other), and wrongly in 3 of the 11 that didn't. It was off by 78 K (16%; +58 K) in 18 lowest reported temperatures of growth, against 47 K for guessing, and by 267 K (50%; +255 K) in 8 of decomposition, or 126 K (24%; +37 K) with graphite, against 86 K. Temperatures outside 50 to 650 °C count as those ends, and without graphite 9 of the 15 precursors didn't decompose below 650 °C. Most of the processes that grew the metal burn the ligands of Ru, Rh or Ir, and none confirms the model's growth from a chloride, or of a silicide or an aluminide. The model also missed our pass mark on published processes for Co, Cu, Ni, Pt, W and four nitrides, with no silicide or aluminide among them. They were listed beforehand, but the model was then changed after runs on closely related cycles, and a few weren't calculated. In rev-vdW-DF2 it grew the metal in 13 of 15 that did (7 if every adsorbate crowds every other, and 4 in RPBE), though two of those were only a Cu precursor's own decomposition. The count stayed at 13 until more of nitrogen's steps were added, which made it 14, but that came after these results had been seen, so the gain is no test. It grew the metal in just 2 of 12 more that had been set aside as poorer tests. It grew a conducting nitride in 2 of 10 that did, and only from 450 °C. Of 28 that gave an oxide, another nitride or nothing, it wrongly grew the conductor in 11 (4 with that crowding), and nothing in 14. With O₂ or O₃ as the only co-reactant, all 12 processes of Co, Cu, Ni and W really gave oxides, but it gave the metal in 7. It was off by a mean 122 K (23% of the absolute temperature; +89 K with its sign) in 11 lowest reported temperatures of growth, most of all on the nitrides, against 79 K for guessing their median. In 11 temperatures of decomposition, many only bounds and none on Cu or Ni, it was off by 264 K (51%; +264 K), or 135 K (26%; +84 K) with graphite, against 66 K. Those figures count as 650 °C the 2 that didn't grow below that, and the 7 that didn't decompose (1 with graphite)."], "members": [{"member": "Ni(CH2CHCH2)2", "note": "Perhaps lower in rev-vdW-DF2, r²SCAN+rVV10, optB88-vdW and RPBE. With shared crowding, 373 K. Any metal from the precursor by itself grows at this compound face's rates, though it would soon cover the face, so such growth may be false. As the precursor lands, a ligand already lets go of much of its hold on the metal, so its binding includes that, and its first barriers aren't those of the whole molecule. Whether a search finds such a form is partly chance, and can make similar precursors' binding differ by over 2 eV. The precursor's carbon has no sink in the model's main runs, so any that stays shuts the face, and limits the growth by assumption. A lack of deposition by the precursor alone, or a window's upper end, is therefore no sign that it's stable. In the other limit, if its carbon can also become graphite with no barrier, which may be too easy, the precursor alone first goes on depositing at 150 °C in rev-vdW-DF2. Only bare C atoms and chains become graphite, so any other fragments can jam the face, and delay that by over 100 K. Near or below the simulated amounts of Ni*, DFT's layers rebuild the face or react, so their saturation is unsure, and a real face may go on reacting."}, {"member": "Ni(CH2CHCH2)Cp", "note": "Perhaps lower in rev-vdW-DF2, r²SCAN+rVV10, optB88-vdW and RPBE. With shared crowding, 348 K. Any metal from the precursor by itself grows at this compound face's rates, though it would soon cover the face, so such growth may be false. As the precursor lands, a ligand already lets go of much of its hold on the metal, so its binding includes that, and its first barriers aren't those of the whole molecule. Whether a search finds such a form is partly chance, and can make similar precursors' binding differ by over 2 eV. The precursor's carbon has no sink in the model's main runs, so any that stays shuts the face, and limits the growth by assumption. A lack of deposition by the precursor alone, or a window's upper end, is therefore no sign that it's stable. In the other limit, if its carbon can also become graphite with no barrier, which may be too easy, the precursor alone first goes on depositing at 175 °C in rev-vdW-DF2. Only bare C atoms and chains become graphite, so any other fragments can jam the face, and delay that by over 100 K. Near or below the simulated amounts of Ni*, DFT's layers rebuild the face or react, so their saturation is unsure, and a real face may go on reacting."}, {"member": "Ni(CO)4", "note": "None up to 923 K in RPBE. With shared crowding, none. Any metal from the precursor by itself grows at this compound face's rates, though it would soon cover the face, so such growth may be false. The precursor's carbon has no sink in the model's main runs, so any that stays shuts the face, and limits the growth by assumption. A lack of deposition by the precursor alone, or a window's upper end, is therefore no sign that it's stable. In the other limit, if its carbon can also become graphite with no barrier, which may be too easy, the precursor alone first goes on depositing at 50 °C in rev-vdW-DF2. Only bare C atoms and chains become graphite, so any other fragments can jam the face, and delay that by over 100 K. Near or below the simulated amounts of Ni*, DFT's layers rebuild the face or react, so their saturation is unsure, and a real face may go on reacting.", "r²SCAN+rVV10": 848.0, "optB88-vdW": 823.0}, {"member": "Ni(EtCp)2", "note": "None up to 923 K in RPBE. Perhaps lower in rev-vdW-DF2, r²SCAN+rVV10 and optB88-vdW. Any metal from the precursor by itself grows at this compound face's rates, though it would soon cover the face, so such growth may be false. The precursor's carbon has no sink in the model's main runs, so any that stays shuts the face, and limits the growth by assumption. A lack of deposition by the precursor alone, or a window's upper end, is therefore no sign that it's stable. In the other limit, if its carbon can also become graphite with no barrier, which may be too easy, the precursor alone first goes on depositing at 400 °C in rev-vdW-DF2. Only bare C atoms and chains become graphite, so any other fragments can jam the face, and delay that by over 100 K. Near or below the simulated amounts of Ni*, DFT's layers rebuild the face or react, so their saturation is unsure, and a real face may go on reacting."}, {"member": "Ni(Me-amd)2", "note": "Perhaps lower in rev-vdW-DF2, r²SCAN+rVV10, optB88-vdW and RPBE. With shared crowding, 348 K. Any metal from the precursor by itself grows at this compound face's rates, though it would soon cover the face, so such growth may be false. As the precursor lands, a ligand already lets go of much of its hold on the metal, so its binding includes that, and its first barriers aren't those of the whole molecule. Whether a search finds such a form is partly chance, and can make similar precursors' binding differ by over 2 eV. The precursor's carbon has no sink in the model's main runs, so any that stays shuts the face, and limits the growth by assumption. A lack of deposition by the precursor alone, or a window's upper end, is therefore no sign that it's stable. In the other limit, if its carbon can also become graphite with no barrier, which may be too easy, the precursor alone first goes on depositing at 175 °C in rev-vdW-DF2. Only bare C atoms and chains become graphite, so any other fragments can jam the face, and delay that by over 100 K. Near or below the simulated amounts of Ni*, DFT's layers rebuild the face or react, so their saturation is unsure, and a real face may go on reacting."}, {"member": "Ni(acac)2", "note": "Perhaps lower in rev-vdW-DF2, r²SCAN+rVV10, optB88-vdW and RPBE. With shared crowding, 398 K. As the precursor lands, a ligand already lets go of much of its hold on the metal, so its binding includes that, and its first barriers aren't those of the whole molecule. Whether a search finds such a form is partly chance, and can make similar precursors' binding differ by over 2 eV. The precursor's carbon has no sink in the model's main runs, so any that stays shuts the face, and limits the growth by assumption. A lack of deposition by the precursor alone, or a window's upper end, is therefore no sign that it's stable. In the other limit, if its carbon can also become graphite with no barrier, which may be too easy, the precursor alone still stops up to 650 °C in rev-vdW-DF2. Other residues, or fragments that don't reach bare C, can still shut the face, so that is no sign of stability either. Near or below the simulated amounts of Ni* and O*, DFT's layers rebuild the face or react, so their saturation is unsure, and a real face may go on reacting."}, {"member": "Ni(dmap)2", "note": "Perhaps lower in rev-vdW-DF2, r²SCAN+rVV10, optB88-vdW and RPBE. With shared crowding, 398 K. Any metal from the precursor by itself grows at this compound face's rates, though it would soon cover the face, so such growth may be false. As the precursor lands, a ligand already lets go of much of its hold on the metal, so its binding includes that, and its first barriers aren't those of the whole molecule. Whether a search finds such a form is partly chance, and can make similar precursors' binding differ by over 2 eV. The precursor's carbon has no sink in the model's main runs, so any that stays shuts the face, and limits the growth by assumption. A lack of deposition by the precursor alone, or a window's upper end, is therefore no sign that it's stable. In the other limit, if its carbon can also become graphite with no barrier, which may be too easy, the precursor alone first goes on depositing at 200 °C in rev-vdW-DF2. Only bare C atoms and chains become graphite, so any other fragments can jam the face, and delay that by over 100 K. Near or below the simulated amounts of Ni* and O*, DFT's layers rebuild the face or react, so their saturation is unsure, and a real face may go on reacting."}, {"member": "Ni(iPr-amd)2", "note": "Perhaps lower in rev-vdW-DF2, r²SCAN+rVV10, optB88-vdW and RPBE. Any metal from the precursor by itself grows at this compound face's rates, though it would soon cover the face, so such growth may be false. As the precursor lands, a ligand already lets go of much of its hold on the metal, so its binding includes that, and its first barriers aren't those of the whole molecule. Whether a search finds such a form is partly chance, and can make similar precursors' binding differ by over 2 eV. The precursor's carbon has no sink in the model's main runs, so any that stays shuts the face, and limits the growth by assumption. A lack of deposition by the precursor alone, or a window's upper end, is therefore no sign that it's stable. In the other limit, if its carbon can also become graphite with no barrier, which may be too easy, the precursor alone still stops up to 650 °C in rev-vdW-DF2. Other residues, or fragments that don't reach bare C, can still shut the face, so that is no sign of stability either. Near or below the simulated amounts of Ni*, DFT's layers rebuild the face or react, so their saturation is unsure, and a real face may go on reacting."}, {"member": "Ni(iPr-dad)2", "note": "Perhaps lower in rev-vdW-DF2, r²SCAN+rVV10, optB88-vdW and RPBE. Any metal from the precursor by itself grows at this compound face's rates, though it would soon cover the face, so such growth may be false. The precursor's carbon has no sink in the model's main runs, so any that stays shuts the face, and limits the growth by assumption. A lack of deposition by the precursor alone, or a window's upper end, is therefore no sign that it's stable. In the other limit, if its carbon can also become graphite with no barrier, which may be too easy, the precursor alone first goes on depositing at 625 °C in rev-vdW-DF2. Only bare C atoms and chains become graphite, so any other fragments can jam the face, and delay that by over 100 K. Near or below the simulated amounts of Ni*, DFT's layers rebuild the face or react, so their saturation is unsure, and a real face may go on reacting."}, {"member": "Ni(tmeda)Cl2", "note": "None up to 923 K in rev-vdW-DF2 and RPBE. Any metal from the precursor by itself grows at this compound face's rates, though it would soon cover the face, so such growth may be false. The precursor's carbon has no sink in the model's main runs, so any that stays shuts the face, and limits the growth by assumption. A lack of deposition by the precursor alone, or a window's upper end, is therefore no sign that it's stable. Only bare C atoms and chains become graphite, so any other fragments can jam the face, and delay that by over 100 K. Each functional takes free Ni(tmeda)Cl2 at its own lowest spin, with 0 unpaired electrons in rev-vdW-DF2, but 2 in r²SCAN+rVV10 and 2 in RPBE. On the face they all began from rev-vdW-DF2's spin, so one that favours another may bind it too weakly, by up to several tenths of an eV. Near or below the simulated amounts of Ni*, DFT's layers rebuild the face or react, so their saturation is unsure, and a real face may go on reacting.", "optB88-vdW": 723.0}, {"member": "NiCp(NO)", "note": "Perhaps lower in rev-vdW-DF2, r²SCAN+rVV10, optB88-vdW and RPBE. With shared crowding, 498 K. Any metal from the precursor by itself grows at this compound face's rates, though it would soon cover the face, so such growth may be false. The precursor's carbon has no sink in the model's main runs, so any that stays shuts the face, and limits the growth by assumption. A lack of deposition by the precursor alone, or a window's upper end, is therefore no sign that it's stable. In the other limit, if its carbon can also become graphite with no barrier, which may be too easy, the precursor alone still stops up to 650 °C in rev-vdW-DF2. Other residues, or fragments that don't reach bare C, can still shut the face, so that is no sign of stability either. Near or below the simulated amounts of Ni* and O*, DFT's layers rebuild the face or react, so their saturation is unsure, and a real face may go on reacting."}, {"member": "NiCp2", "note": "None up to 923 K in RPBE. Perhaps lower in rev-vdW-DF2, r²SCAN+rVV10 and optB88-vdW. Any metal from the precursor by itself grows at this compound face's rates, though it would soon cover the face, so such growth may be false. The precursor's carbon has no sink in the model's main runs, so any that stays shuts the face, and limits the growth by assumption. A lack of deposition by the precursor alone, or a window's upper end, is therefore no sign that it's stable. In the other limit, if its carbon can also become graphite with no barrier, which may be too easy, the precursor alone first goes on depositing at 375 °C in rev-vdW-DF2. Only bare C atoms and chains become graphite, so any other fragments can jam the face, and delay that by over 100 K. Near or below the simulated amounts of Ni*, DFT's layers rebuild the face or react, so their saturation is unsure, and a real face may go on reacting."}]}, {"quantity": "the lowest temperature at which the precursor by itself goes on depositing if its carbon can also become graphite with no barrier, in K", "methods_and_checks": ["Our own mean-field simulations of thermal ALD on one face of the film, every 25 °C from 50 to 650 °C, with rate constants from plane-wave DFT: rev-vdW-DF2's structures and vibrations, and each functional's single points. Doses are 10 Pa of the precursor for 2 s and 100 Pa of each co-reactant for 10 s. optB88-vdW is close kin to rev-vdW-DF2, and RPBE has no dispersion, which can give a molecule a false barrier to landing. The model has only the film's own surface and buries free carbon only where a quantity says so, so it can miss the decomposition that ends a real window. It assumes that by-products never return, so that an uphill cycle can run, that a dose of Si or B limits itself, and that just one layer of a compound film can react in a cycle, and mixes freely. It also assumes that H and a co-reactant's own species don't crowd the precursor's, though in DFT's layers they do. Many windows rest on that, so a note gives rev-vdW-DF2's value with shared crowding where it differs. Each cycle has its own list of steps, whose choice can change a carbon-bearing precursor's growth hundreds of times, and decide whether there is any. A full layer can jam, since a step's products need their whole size in it, which can give a false lack of growth. Growth can be very sensitive to those sizes: making one residue 7% smaller cut one cycle's a hundredfold, and giving fragments that differ only in H their own sizes, in place of one, moved some onsets by over 200 K, in several functionals alike. Growth counts as the film's where it's near its composition, the precursor doesn't go on depositing with its residues, and no one foreign solid stays favoured, with over one atom a nm² of its foreign elements on the face, through all the doses (in unlimited growth, the precursor's) of the last cycle, or of most of the last ones where they swing. One usually is after some dose, so a real film may be impure. Growth doesn't count as self-limited where a longer dose of the precursor, or of a co-reactant with Al or Zn, was found to raise the deposit steeply, to several layers. All four functionals put every checked deposition from a halide, a carbonyl or RuO4 too far uphill, by about half of its enthalpy's mean size, so a lack of growth, or etching, may be false even where they agree. This model missed our pass mark against published processes (70% of each outcome right, and temperatures within 50 K, better than guessing their median and 75% in order). So did an earlier version, whose cases guided its changes. It ran at its own doses, on flat faces, and is fitted to no case, but wasn't built blind to any. Growth counted, self-limited or not, at any temperature that the paper tried, unless one foreign solid stayed favoured. The figures are rev-vdW-DF2's. Its new cases are too few for a pass. Of 6 processes that grew the metal, it grew it in 3, but all of those are just old cases with one more dose. In 6 that grew an oxide or a nitride, it grew no metal, but nothing else either. For 7 precursors, its temperatures of decomposition were a mean 219 K from the published ones (42% of the absolute temperature; +162 K with its sign), or 120 K (23%; +40 K) if their carbon can become graphite, against 85 K for guessing their median. Many of the published ones are only upper bounds, and one is disputed. On the old cases, which are no test of the changes, it grew the metal in 19 of the 24 that did (RPBE in 4, and rev-vdW-DF2 in 2 if every adsorbate crowds every other), and wrongly in 3 of the 11 that didn't. It was off by 78 K (16%; +58 K) in 18 lowest reported temperatures of growth, against 47 K for guessing, and by 267 K (50%; +255 K) in 8 of decomposition, or 126 K (24%; +37 K) with graphite, against 86 K. Temperatures outside 50 to 650 °C count as those ends, and without graphite 9 of the 15 precursors didn't decompose below 650 °C. Most of the processes that grew the metal burn the ligands of Ru, Rh or Ir, and none confirms the model's growth from a chloride, or of a silicide or an aluminide. The model also missed our pass mark on published processes for Co, Cu, Ni, Pt, W and four nitrides, with no silicide or aluminide among them. They were listed beforehand, but the model was then changed after runs on closely related cycles, and a few weren't calculated. In rev-vdW-DF2 it grew the metal in 13 of 15 that did (7 if every adsorbate crowds every other, and 4 in RPBE), though two of those were only a Cu precursor's own decomposition. The count stayed at 13 until more of nitrogen's steps were added, which made it 14, but that came after these results had been seen, so the gain is no test. It grew the metal in just 2 of 12 more that had been set aside as poorer tests. It grew a conducting nitride in 2 of 10 that did, and only from 450 °C. Of 28 that gave an oxide, another nitride or nothing, it wrongly grew the conductor in 11 (4 with that crowding), and nothing in 14. With O₂ or O₃ as the only co-reactant, all 12 processes of Co, Cu, Ni and W really gave oxides, but it gave the metal in 7. It was off by a mean 122 K (23% of the absolute temperature; +89 K with its sign) in 11 lowest reported temperatures of growth, most of all on the nitrides, against 79 K for guessing their median. In 11 temperatures of decomposition, many only bounds and none on Cu or Ni, it was off by 264 K (51%; +264 K), or 135 K (26%; +84 K) with graphite, against 66 K. Those figures count as 650 °C the 2 that didn't grow below that, and the 7 that didn't decompose (1 with graphite)."], "members": [{"member": "Ni(CH2CHCH2)2", "note": "Any metal from the precursor by itself grows at this compound face's rates, though it would soon cover the face, so such growth may be false. As the precursor lands, a ligand already lets go of much of its hold on the metal, so its binding includes that, and its first barriers aren't those of the whole molecule. Whether a search finds such a form is partly chance, and can make similar precursors' binding differ by over 2 eV. The precursor's carbon has no sink in the model's main runs, so any that stays shuts the face, and limits the growth by assumption. A lack of deposition by the precursor alone, or a window's upper end, is therefore no sign that it's stable. In the other limit, if its carbon can also become graphite with no barrier, which may be too easy, the precursor alone first goes on depositing at 150 °C in rev-vdW-DF2. Only bare C atoms and chains become graphite, so any other fragments can jam the face, and delay that by over 100 K. Near or below the simulated amounts of Ni*, DFT's layers rebuild the face or react, so their saturation is unsure, and a real face may go on reacting.", "rev-vdW-DF2": 423.0, "r²SCAN+rVV10": 448.0, "optB88-vdW": 423.0, "RPBE": 498.0}, {"member": "Ni(CH2CHCH2)Cp", "note": "Any metal from the precursor by itself grows at this compound face's rates, though it would soon cover the face, so such growth may be false. As the precursor lands, a ligand already lets go of much of its hold on the metal, so its binding includes that, and its first barriers aren't those of the whole molecule. Whether a search finds such a form is partly chance, and can make similar precursors' binding differ by over 2 eV. The precursor's carbon has no sink in the model's main runs, so any that stays shuts the face, and limits the growth by assumption. A lack of deposition by the precursor alone, or a window's upper end, is therefore no sign that it's stable. In the other limit, if its carbon can also become graphite with no barrier, which may be too easy, the precursor alone first goes on depositing at 175 °C in rev-vdW-DF2. Only bare C atoms and chains become graphite, so any other fragments can jam the face, and delay that by over 100 K. Near or below the simulated amounts of Ni*, DFT's layers rebuild the face or react, so their saturation is unsure, and a real face may go on reacting.", "rev-vdW-DF2": 448.0, "RPBE": 498.0}, {"member": "Ni(CO)4", "note": "Perhaps lower in rev-vdW-DF2 and optB88-vdW. Any metal from the precursor by itself grows at this compound face's rates, though it would soon cover the face, so such growth may be false. The precursor's carbon has no sink in the model's main runs, so any that stays shuts the face, and limits the growth by assumption. A lack of deposition by the precursor alone, or a window's upper end, is therefore no sign that it's stable. In the other limit, if its carbon can also become graphite with no barrier, which may be too easy, the precursor alone first goes on depositing at 50 °C in rev-vdW-DF2. Only bare C atoms and chains become graphite, so any other fragments can jam the face, and delay that by over 100 K. Near or below the simulated amounts of Ni*, DFT's layers rebuild the face or react, so their saturation is unsure, and a real face may go on reacting.", "r²SCAN+rVV10": 348.0, "RPBE": 598.0}, {"member": "Ni(EtCp)2", "note": "No temperature can be given in RPBE. With shared crowding, 448 K. Any metal from the precursor by itself grows at this compound face's rates, though it would soon cover the face, so such growth may be false. The precursor's carbon has no sink in the model's main runs, so any that stays shuts the face, and limits the growth by assumption. A lack of deposition by the precursor alone, or a window's upper end, is therefore no sign that it's stable. In the other limit, if its carbon can also become graphite with no barrier, which may be too easy, the precursor alone first goes on depositing at 400 °C in rev-vdW-DF2. Only bare C atoms and chains become graphite, so any other fragments can jam the face, and delay that by over 100 K. Near or below the simulated amounts of Ni*, DFT's layers rebuild the face or react, so their saturation is unsure, and a real face may go on reacting.", "rev-vdW-DF2": 673.0, "r²SCAN+rVV10": 723.0}, {"member": "Ni(Me-amd)2", "note": "Any metal from the precursor by itself grows at this compound face's rates, though it would soon cover the face, so such growth may be false. As the precursor lands, a ligand already lets go of much of its hold on the metal, so its binding includes that, and its first barriers aren't those of the whole molecule. Whether a search finds such a form is partly chance, and can make similar precursors' binding differ by over 2 eV. The precursor's carbon has no sink in the model's main runs, so any that stays shuts the face, and limits the growth by assumption. A lack of deposition by the precursor alone, or a window's upper end, is therefore no sign that it's stable. In the other limit, if its carbon can also become graphite with no barrier, which may be too easy, the precursor alone first goes on depositing at 175 °C in rev-vdW-DF2. Only bare C atoms and chains become graphite, so any other fragments can jam the face, and delay that by over 100 K. Near or below the simulated amounts of Ni*, DFT's layers rebuild the face or react, so their saturation is unsure, and a real face may go on reacting.", "rev-vdW-DF2": 448.0, "optB88-vdW": 448.0, "RPBE": 423.0}, {"member": "Ni(acac)2", "note": "No temperature can be given in rev-vdW-DF2, r²SCAN+rVV10, optB88-vdW and RPBE. As the precursor lands, a ligand already lets go of much of its hold on the metal, so its binding includes that, and its first barriers aren't those of the whole molecule. Whether a search finds such a form is partly chance, and can make similar precursors' binding differ by over 2 eV. The precursor's carbon has no sink in the model's main runs, so any that stays shuts the face, and limits the growth by assumption. A lack of deposition by the precursor alone, or a window's upper end, is therefore no sign that it's stable. In the other limit, if its carbon can also become graphite with no barrier, which may be too easy, the precursor alone still stops up to 650 °C in rev-vdW-DF2. Other residues, or fragments that don't reach bare C, can still shut the face, so that is no sign of stability either. Near or below the simulated amounts of Ni* and O*, DFT's layers rebuild the face or react, so their saturation is unsure, and a real face may go on reacting."}, {"member": "Ni(dmap)2", "note": "Any metal from the precursor by itself grows at this compound face's rates, though it would soon cover the face, so such growth may be false. As the precursor lands, a ligand already lets go of much of its hold on the metal, so its binding includes that, and its first barriers aren't those of the whole molecule. Whether a search finds such a form is partly chance, and can make similar precursors' binding differ by over 2 eV. The precursor's carbon has no sink in the model's main runs, so any that stays shuts the face, and limits the growth by assumption. A lack of deposition by the precursor alone, or a window's upper end, is therefore no sign that it's stable. In the other limit, if its carbon can also become graphite with no barrier, which may be too easy, the precursor alone first goes on depositing at 200 °C in rev-vdW-DF2. Only bare C atoms and chains become graphite, so any other fragments can jam the face, and delay that by over 100 K. Near or below the simulated amounts of Ni* and O*, DFT's layers rebuild the face or react, so their saturation is unsure, and a real face may go on reacting.", "r²SCAN+rVV10": 498.0, "RPBE": 498.0}, {"member": "Ni(iPr-amd)2", "note": "No temperature can be given in rev-vdW-DF2, r²SCAN+rVV10, optB88-vdW and RPBE. With shared crowding, 573 K. Any metal from the precursor by itself grows at this compound face's rates, though it would soon cover the face, so such growth may be false. As the precursor lands, a ligand already lets go of much of its hold on the metal, so its binding includes that, and its first barriers aren't those of the whole molecule. Whether a search finds such a form is partly chance, and can make similar precursors' binding differ by over 2 eV. The precursor's carbon has no sink in the model's main runs, so any that stays shuts the face, and limits the growth by assumption. A lack of deposition by the precursor alone, or a window's upper end, is therefore no sign that it's stable. In the other limit, if its carbon can also become graphite with no barrier, which may be too easy, the precursor alone still stops up to 650 °C in rev-vdW-DF2. Other residues, or fragments that don't reach bare C, can still shut the face, so that is no sign of stability either. Near or below the simulated amounts of Ni*, DFT's layers rebuild the face or react, so their saturation is unsure, and a real face may go on reacting."}, {"member": "Ni(iPr-dad)2", "note": "No temperature can be given in r²SCAN+rVV10 and optB88-vdW. With shared crowding, none. Any metal from the precursor by itself grows at this compound face's rates, though it would soon cover the face, so such growth may be false. The precursor's carbon has no sink in the model's main runs, so any that stays shuts the face, and limits the growth by assumption. A lack of deposition by the precursor alone, or a window's upper end, is therefore no sign that it's stable. In the other limit, if its carbon can also become graphite with no barrier, which may be too easy, the precursor alone first goes on depositing at 625 °C in rev-vdW-DF2. Only bare C atoms and chains become graphite, so any other fragments can jam the face, and delay that by over 100 K. Near or below the simulated amounts of Ni*, DFT's layers rebuild the face or react, so their saturation is unsure, and a real face may go on reacting.", "rev-vdW-DF2": 898.0}, {"member": "Ni(tmeda)Cl2", "note": "Any metal from the precursor by itself grows at this compound face's rates, though it would soon cover the face, so such growth may be false. The precursor's carbon has no sink in the model's main runs, so any that stays shuts the face, and limits the growth by assumption. A lack of deposition by the precursor alone, or a window's upper end, is therefore no sign that it's stable. Only bare C atoms and chains become graphite, so any other fragments can jam the face, and delay that by over 100 K. Each functional takes free Ni(tmeda)Cl2 at its own lowest spin, with 0 unpaired electrons in rev-vdW-DF2, but 2 in r²SCAN+rVV10 and 2 in RPBE. On the face they all began from rev-vdW-DF2's spin, so one that favours another may bind it too weakly, by up to several tenths of an eV. Near or below the simulated amounts of Ni*, DFT's layers rebuild the face or react, so their saturation is unsure, and a real face may go on reacting."}, {"member": "NiCp(NO)", "note": "No temperature can be given in rev-vdW-DF2, r²SCAN+rVV10, optB88-vdW and RPBE. Any metal from the precursor by itself grows at this compound face's rates, though it would soon cover the face, so such growth may be false. The precursor's carbon has no sink in the model's main runs, so any that stays shuts the face, and limits the growth by assumption. A lack of deposition by the precursor alone, or a window's upper end, is therefore no sign that it's stable. In the other limit, if its carbon can also become graphite with no barrier, which may be too easy, the precursor alone still stops up to 650 °C in rev-vdW-DF2. Other residues, or fragments that don't reach bare C, can still shut the face, so that is no sign of stability either. Near or below the simulated amounts of Ni* and O*, DFT's layers rebuild the face or react, so their saturation is unsure, and a real face may go on reacting."}, {"member": "NiCp2", "note": "No temperature can be given in RPBE. With shared crowding, 673 K. Any metal from the precursor by itself grows at this compound face's rates, though it would soon cover the face, so such growth may be false. The precursor's carbon has no sink in the model's main runs, so any that stays shuts the face, and limits the growth by assumption. A lack of deposition by the precursor alone, or a window's upper end, is therefore no sign that it's stable. In the other limit, if its carbon can also become graphite with no barrier, which may be too easy, the precursor alone first goes on depositing at 375 °C in rev-vdW-DF2. Only bare C atoms and chains become graphite, so any other fragments can jam the face, and delay that by over 100 K. Near or below the simulated amounts of Ni*, DFT's layers rebuild the face or react, so their saturation is unsure, and a real face may go on reacting.", "rev-vdW-DF2": 648.0, "r²SCAN+rVV10": 673.0, "optB88-vdW": 673.0}]}, {"quantity": "the width of the film's window of self-limited growth up to 400 °C, in K (25 for each temperature in it)", "methods_and_checks": ["Our own mean-field simulations of thermal ALD on one face of the film, every 25 °C from 50 to 650 °C, with rate constants from plane-wave DFT: rev-vdW-DF2's structures and vibrations, and each functional's single points. Doses are 10 Pa of the precursor for 2 s and 100 Pa of each co-reactant for 10 s. optB88-vdW is close kin to rev-vdW-DF2, and RPBE has no dispersion, which can give a molecule a false barrier to landing. The model has only the film's own surface and buries free carbon only where a quantity says so, so it can miss the decomposition that ends a real window. It assumes that by-products never return, so that an uphill cycle can run, that a dose of Si or B limits itself, and that just one layer of a compound film can react in a cycle, and mixes freely. It also assumes that H and a co-reactant's own species don't crowd the precursor's, though in DFT's layers they do. Many windows rest on that, so a note gives rev-vdW-DF2's value with shared crowding where it differs. Each cycle has its own list of steps, whose choice can change a carbon-bearing precursor's growth hundreds of times, and decide whether there is any. A full layer can jam, since a step's products need their whole size in it, which can give a false lack of growth. Growth can be very sensitive to those sizes: making one residue 7% smaller cut one cycle's a hundredfold, and giving fragments that differ only in H their own sizes, in place of one, moved some onsets by over 200 K, in several functionals alike. Growth counts as the film's where it's near its composition, the precursor doesn't go on depositing with its residues, and no one foreign solid stays favoured, with over one atom a nm² of its foreign elements on the face, through all the doses (in unlimited growth, the precursor's) of the last cycle, or of most of the last ones where they swing. One usually is after some dose, so a real film may be impure. Growth doesn't count as self-limited where a longer dose of the precursor, or of a co-reactant with Al or Zn, was found to raise the deposit steeply, to several layers. All four functionals put every checked deposition from a halide, a carbonyl or RuO4 too far uphill, by about half of its enthalpy's mean size, so a lack of growth, or etching, may be false even where they agree. This model missed our pass mark against published processes (70% of each outcome right, and temperatures within 50 K, better than guessing their median and 75% in order). So did an earlier version, whose cases guided its changes. It ran at its own doses, on flat faces, and is fitted to no case, but wasn't built blind to any. Growth counted, self-limited or not, at any temperature that the paper tried, unless one foreign solid stayed favoured. The figures are rev-vdW-DF2's. Its new cases are too few for a pass. Of 6 processes that grew the metal, it grew it in 3, but all of those are just old cases with one more dose. In 6 that grew an oxide or a nitride, it grew no metal, but nothing else either. For 7 precursors, its temperatures of decomposition were a mean 219 K from the published ones (42% of the absolute temperature; +162 K with its sign), or 120 K (23%; +40 K) if their carbon can become graphite, against 85 K for guessing their median. Many of the published ones are only upper bounds, and one is disputed. On the old cases, which are no test of the changes, it grew the metal in 19 of the 24 that did (RPBE in 4, and rev-vdW-DF2 in 2 if every adsorbate crowds every other), and wrongly in 3 of the 11 that didn't. It was off by 78 K (16%; +58 K) in 18 lowest reported temperatures of growth, against 47 K for guessing, and by 267 K (50%; +255 K) in 8 of decomposition, or 126 K (24%; +37 K) with graphite, against 86 K. Temperatures outside 50 to 650 °C count as those ends, and without graphite 9 of the 15 precursors didn't decompose below 650 °C. Most of the processes that grew the metal burn the ligands of Ru, Rh or Ir, and none confirms the model's growth from a chloride, or of a silicide or an aluminide. The model also missed our pass mark on published processes for Co, Cu, Ni, Pt, W and four nitrides, with no silicide or aluminide among them. They were listed beforehand, but the model was then changed after runs on closely related cycles, and a few weren't calculated. In rev-vdW-DF2 it grew the metal in 13 of 15 that did (7 if every adsorbate crowds every other, and 4 in RPBE), though two of those were only a Cu precursor's own decomposition. The count stayed at 13 until more of nitrogen's steps were added, which made it 14, but that came after these results had been seen, so the gain is no test. It grew the metal in just 2 of 12 more that had been set aside as poorer tests. It grew a conducting nitride in 2 of 10 that did, and only from 450 °C. Of 28 that gave an oxide, another nitride or nothing, it wrongly grew the conductor in 11 (4 with that crowding), and nothing in 14. With O₂ or O₃ as the only co-reactant, all 12 processes of Co, Cu, Ni and W really gave oxides, but it gave the metal in 7. It was off by a mean 122 K (23% of the absolute temperature; +89 K with its sign) in 11 lowest reported temperatures of growth, most of all on the nitrides, against 79 K for guessing their median. In 11 temperatures of decomposition, many only bounds and none on Cu or Ni, it was off by 264 K (51%; +264 K), or 135 K (26%; +84 K) with graphite, against 66 K. Those figures count as 650 °C the 2 that didn't grow below that, and the 7 that didn't decompose (1 with graphite)."], "members": [{"member": "Ni(CH2CHCH2)2", "note": "Any metal from the precursor by itself grows at this compound face's rates, though it would soon cover the face, so such growth may be false. As the precursor lands, a ligand already lets go of much of its hold on the metal, so its binding includes that, and its first barriers aren't those of the whole molecule. Whether a search finds such a form is partly chance, and can make similar precursors' binding differ by over 2 eV. The precursor's carbon has no sink in the model's main runs, so any that stays shuts the face, and limits the growth by assumption. A lack of deposition by the precursor alone, or a window's upper end, is therefore no sign that it's stable. In the other limit, if its carbon can also become graphite with no barrier, which may be too easy, the precursor alone first goes on depositing at 150 °C in rev-vdW-DF2. Only bare C atoms and chains become graphite, so any other fragments can jam the face, and delay that by over 100 K. That rate is an upper bound, and the pressure can be several powers of ten off, so any etching, onset or end of growth there is unsure. Near or below the simulated amounts of Ni*, DFT's layers rebuild the face or react, so their saturation is unsure, and a real face may go on reacting.", "rev-vdW-DF2": 0.0, "r²SCAN+rVV10": 0.0, "optB88-vdW": 0.0, "RPBE": 0.0}, {"member": "Ni(CH2CHCH2)Cp", "note": "Any metal from the precursor by itself grows at this compound face's rates, though it would soon cover the face, so such growth may be false. As the precursor lands, a ligand already lets go of much of its hold on the metal, so its binding includes that, and its first barriers aren't those of the whole molecule. Whether a search finds such a form is partly chance, and can make similar precursors' binding differ by over 2 eV. The precursor's carbon has no sink in the model's main runs, so any that stays shuts the face, and limits the growth by assumption. A lack of deposition by the precursor alone, or a window's upper end, is therefore no sign that it's stable. In the other limit, if its carbon can also become graphite with no barrier, which may be too easy, the precursor alone first goes on depositing at 175 °C in rev-vdW-DF2. Only bare C atoms and chains become graphite, so any other fragments can jam the face, and delay that by over 100 K. That rate is an upper bound, and the pressure can be several powers of ten off, so any etching, onset or end of growth there is unsure. Growth counts as self-limited at 500 °C in rev-vdW-DF2; 500 °C in optB88-vdW, though it's unlimited at a lower temperature. Only thresholds tell the two apart, so it may still rise in step with the dose. Growth counts as self-limited at 350 °C in optB88-vdW, but may not be saturated, since at up to 100 K less the deposit rises steeply with a longer dose. Near or below the simulated amounts of Ni*, DFT's layers rebuild the face or react, so their saturation is unsure, and a real face may go on reacting.", "rev-vdW-DF2": 0.0, "r²SCAN+rVV10": 0.0, "optB88-vdW": 0.0, "RPBE": 0.0}, {"member": "Ni(CO)4", "note": "Any metal from the precursor by itself grows at this compound face's rates, though it would soon cover the face, so such growth may be false. The precursor's carbon has no sink in the model's main runs, so any that stays shuts the face, and limits the growth by assumption. A lack of deposition by the precursor alone, or a window's upper end, is therefore no sign that it's stable. In the other limit, if its carbon can also become graphite with no barrier, which may be too easy, the precursor alone first goes on depositing at 50 °C in rev-vdW-DF2. Only bare C atoms and chains become graphite, so any other fragments can jam the face, and delay that by over 100 K. That rate is an upper bound, and the pressure can be several powers of ten off, so any etching, onset or end of growth there is unsure. Near or below the simulated amounts of Ni*, DFT's layers rebuild the face or react, so their saturation is unsure, and a real face may go on reacting.", "rev-vdW-DF2": 0.0, "r²SCAN+rVV10": 0.0, "optB88-vdW": 0.0, "RPBE": 0.0}, {"member": "Ni(EtCp)2", "note": "Any metal from the precursor by itself grows at this compound face's rates, though it would soon cover the face, so such growth may be false. The precursor's carbon has no sink in the model's main runs, so any that stays shuts the face, and limits the growth by assumption. A lack of deposition by the precursor alone, or a window's upper end, is therefore no sign that it's stable. In the other limit, if its carbon can also become graphite with no barrier, which may be too easy, the precursor alone first goes on depositing at 400 °C in rev-vdW-DF2. Only bare C atoms and chains become graphite, so any other fragments can jam the face, and delay that by over 100 K. Only thresholds tell the two apart, so it may still rise in step with the dose. Near or below the simulated amounts of Ni*, DFT's layers rebuild the face or react, so their saturation is unsure, and a real face may go on reacting.", "rev-vdW-DF2": 0.0, "r²SCAN+rVV10": 0.0, "optB88-vdW": 0.0, "RPBE": 0.0}, {"member": "Ni(Me-amd)2", "note": "Any metal from the precursor by itself grows at this compound face's rates, though it would soon cover the face, so such growth may be false. As the precursor lands, a ligand already lets go of much of its hold on the metal, so its binding includes that, and its first barriers aren't those of the whole molecule. Whether a search finds such a form is partly chance, and can make similar precursors' binding differ by over 2 eV. The precursor's carbon has no sink in the model's main runs, so any that stays shuts the face, and limits the growth by assumption. A lack of deposition by the precursor alone, or a window's upper end, is therefore no sign that it's stable. In the other limit, if its carbon can also become graphite with no barrier, which may be too easy, the precursor alone first goes on depositing at 175 °C in rev-vdW-DF2. Only bare C atoms and chains become graphite, so any other fragments can jam the face, and delay that by over 100 K. That rate is an upper bound, and the pressure can be several powers of ten off, so any etching, onset or end of growth there is unsure. Near or below the simulated amounts of Ni*, DFT's layers rebuild the face or react, so their saturation is unsure, and a real face may go on reacting.", "rev-vdW-DF2": 0.0, "r²SCAN+rVV10": 0.0, "optB88-vdW": 0.0, "RPBE": 0.0}, {"member": "Ni(PF3)4", "note": "Near or below the simulated amounts of Ni*, DFT's layers rebuild the face or react, so their saturation is unsure, and a real face may go on reacting.", "rev-vdW-DF2": 0.0, "r²SCAN+rVV10": 0.0, "optB88-vdW": 0.0, "RPBE": 0.0}, {"member": "Ni(acac)2", "note": "As the precursor lands, a ligand already lets go of much of its hold on the metal, so its binding includes that, and its first barriers aren't those of the whole molecule. Whether a search finds such a form is partly chance, and can make similar precursors' binding differ by over 2 eV. The precursor's carbon has no sink in the model's main runs, so any that stays shuts the face, and limits the growth by assumption. A lack of deposition by the precursor alone, or a window's upper end, is therefore no sign that it's stable. In the other limit, if its carbon can also become graphite with no barrier, which may be too easy, the precursor alone still stops up to 650 °C in rev-vdW-DF2. Other residues, or fragments that don't reach bare C, can still shut the face, so that is no sign of stability either. Near or below the simulated amounts of Ni* and O*, DFT's layers rebuild the face or react, so their saturation is unsure, and a real face may go on reacting.", "rev-vdW-DF2": 0.0, "r²SCAN+rVV10": 0.0, "optB88-vdW": 0.0, "RPBE": 0.0}, {"member": "Ni(dmap)2", "note": "Any metal from the precursor by itself grows at this compound face's rates, though it would soon cover the face, so such growth may be false. As the precursor lands, a ligand already lets go of much of its hold on the metal, so its binding includes that, and its first barriers aren't those of the whole molecule. Whether a search finds such a form is partly chance, and can make similar precursors' binding differ by over 2 eV. The precursor's carbon has no sink in the model's main runs, so any that stays shuts the face, and limits the growth by assumption. A lack of deposition by the precursor alone, or a window's upper end, is therefore no sign that it's stable. In the other limit, if its carbon can also become graphite with no barrier, which may be too easy, the precursor alone first goes on depositing at 200 °C in rev-vdW-DF2. Only bare C atoms and chains become graphite, so any other fragments can jam the face, and delay that by over 100 K. That rate is an upper bound, and the pressure can be several powers of ten off, so any etching, onset or end of growth there is unsure. Near or below the simulated amounts of Ni* and O*, DFT's layers rebuild the face or react, so their saturation is unsure, and a real face may go on reacting.", "rev-vdW-DF2": 0.0, "r²SCAN+rVV10": 0.0, "optB88-vdW": 0.0, "RPBE": 0.0}, {"member": "Ni(iPr-amd)2", "note": "Any metal from the precursor by itself grows at this compound face's rates, though it would soon cover the face, so such growth may be false. As the precursor lands, a ligand already lets go of much of its hold on the metal, so its binding includes that, and its first barriers aren't those of the whole molecule. Whether a search finds such a form is partly chance, and can make similar precursors' binding differ by over 2 eV. The precursor's carbon has no sink in the model's main runs, so any that stays shuts the face, and limits the growth by assumption. A lack of deposition by the precursor alone, or a window's upper end, is therefore no sign that it's stable. In the other limit, if its carbon can also become graphite with no barrier, which may be too easy, the precursor alone still stops up to 650 °C in rev-vdW-DF2. Other residues, or fragments that don't reach bare C, can still shut the face, so that is no sign of stability either. At 250 °C in r²SCAN+rVV10, where no growth is given, Ni starts to deposit within 200 more cycles, though perhaps not as the pure film. A functional was run so long at one temperature at most, so growth may start late at others too. Near or below the simulated amounts of Ni*, DFT's layers rebuild the face or react, so their saturation is unsure, and a real face may go on reacting.", "rev-vdW-DF2": 0.0, "r²SCAN+rVV10": 0.0, "optB88-vdW": 0.0, "RPBE": 0.0}, {"member": "Ni(iPr-dad)2", "note": "Any metal from the precursor by itself grows at this compound face's rates, though it would soon cover the face, so such growth may be false. The precursor's carbon has no sink in the model's main runs, so any that stays shuts the face, and limits the growth by assumption. A lack of deposition by the precursor alone, or a window's upper end, is therefore no sign that it's stable. In the other limit, if its carbon can also become graphite with no barrier, which may be too easy, the precursor alone first goes on depositing at 625 °C in rev-vdW-DF2. Only bare C atoms and chains become graphite, so any other fragments can jam the face, and delay that by over 100 K. Only thresholds tell the two apart, so it may still rise in step with the dose. Near or below the simulated amounts of Ni*, DFT's layers rebuild the face or react, so their saturation is unsure, and a real face may go on reacting.", "rev-vdW-DF2": 0.0, "r²SCAN+rVV10": 0.0, "optB88-vdW": 0.0, "RPBE": 0.0}, {"member": "Ni(tmeda)Cl2", "note": "Any metal from the precursor by itself grows at this compound face's rates, though it would soon cover the face, so such growth may be false. The precursor's carbon has no sink in the model's main runs, so any that stays shuts the face, and limits the growth by assumption. A lack of deposition by the precursor alone, or a window's upper end, is therefore no sign that it's stable. Only bare C atoms and chains become graphite, so any other fragments can jam the face, and delay that by over 100 K. Each functional takes free Ni(tmeda)Cl2 at its own lowest spin, with 0 unpaired electrons in rev-vdW-DF2, but 2 in r²SCAN+rVV10 and 2 in RPBE. On the face they all began from rev-vdW-DF2's spin, so one that favours another may bind it too weakly, by up to several tenths of an eV. In rev-vdW-DF2 at 200 to 400 °C a dose converts or removes nearly all of the main solid in the one layer within reach, so with a deeper reach it might go on. Near or below the simulated amounts of Ni*, DFT's layers rebuild the face or react, so their saturation is unsure, and a real face may go on reacting.", "rev-vdW-DF2": 0.0, "r²SCAN+rVV10": 0.0, "optB88-vdW": 0.0, "RPBE": 0.0}, {"member": "NiCl2", "note": "For this halide the functionals may err downhill. rev-vdW-DF2's enthalpy of NiCl2(g) → Ni(s) + Cl2(g) at 25 °C is 0.29 eV, 63% under CCSD(T)'s 0.78 (which uses the metal's measured sublimation), and optB88-vdW's is near it. So their growth, above all by the precursor alone, may be false or begin too cold. Any metal from the precursor by itself grows at this compound face's rates, though it would soon cover the face, so such growth may be false. In rev-vdW-DF2 NiCl2's dose is over 10,000 times its vapour pressure at 50 to 275 °C, so it would probably just condense there. The model doesn't let it, so any growth there may be false. In rev-vdW-DF2 at 75 to 400 °C a dose converts or removes nearly all of the main solid in the one layer within reach, so with a deeper reach it might go on. Near or below the simulated amounts of Ni*, DFT's layers rebuild the face or react, so their saturation is unsure, and a real face may go on reacting.", "rev-vdW-DF2": 0.0, "r²SCAN+rVV10": 0.0, "optB88-vdW": 0.0, "RPBE": 0.0}, {"member": "NiCp(NO)", "note": "Any metal from the precursor by itself grows at this compound face's rates, though it would soon cover the face, so such growth may be false. The precursor's carbon has no sink in the model's main runs, so any that stays shuts the face, and limits the growth by assumption. A lack of deposition by the precursor alone, or a window's upper end, is therefore no sign that it's stable. In the other limit, if its carbon can also become graphite with no barrier, which may be too easy, the precursor alone still stops up to 650 °C in rev-vdW-DF2. Other residues, or fragments that don't reach bare C, can still shut the face, so that is no sign of stability either. Near or below the simulated amounts of Ni* and O*, DFT's layers rebuild the face or react, so their saturation is unsure, and a real face may go on reacting.", "rev-vdW-DF2": 0.0, "r²SCAN+rVV10": 0.0, "optB88-vdW": 0.0, "RPBE": 0.0}, {"member": "NiCp2", "note": "Any metal from the precursor by itself grows at this compound face's rates, though it would soon cover the face, so such growth may be false. The precursor's carbon has no sink in the model's main runs, so any that stays shuts the face, and limits the growth by assumption. A lack of deposition by the precursor alone, or a window's upper end, is therefore no sign that it's stable. In the other limit, if its carbon can also become graphite with no barrier, which may be too easy, the precursor alone first goes on depositing at 375 °C in rev-vdW-DF2. Only bare C atoms and chains become graphite, so any other fragments can jam the face, and delay that by over 100 K. Growth counts as self-limited at 600 to 650 °C in rev-vdW-DF2, but may not be saturated, since at up to 100 K less the deposit rises steeply with a longer dose. At 100 °C in rev-vdW-DF2, where no growth is given, Ni starts to deposit within 200 more cycles, though perhaps not as the pure film. A functional was run so long at one temperature at most, so growth may start late at others too. In rev-vdW-DF2 at 350 °C a dose converts or removes nearly all of the main solid in the one layer within reach, so with a deeper reach it might go on. Near or below the simulated amounts of Ni*, DFT's layers rebuild the face or react, so their saturation is unsure, and a real face may go on reacting.", "rev-vdW-DF2": 0.0, "r²SCAN+rVV10": 0.0, "optB88-vdW": 0.0, "RPBE": 0.0}], "agreement": {"margin": 25.0, "all methods but RPBE": {"on_each_member's_sign": {"agree": 0, "disagree": 0, "too_close_to_tell": 14}, "on_each_pair's_order": {"agree": 0, "disagree": 0, "too_close_to_tell": 91}}, "all methods": {"on_each_member's_sign": {"agree": 0, "disagree": 0, "too_close_to_tell": 14}, "on_each_pair's_order": {"agree": 0, "disagree": 0, "too_close_to_tell": 91}}, "r²SCAN+rVV10 against rev-vdW-DF2": {"on_each_member's_sign": {"agree": 0, "disagree": 0, "too_close_to_tell": 14}, "on_each_pair's_order": {"agree": 0, "disagree": 0, "too_close_to_tell": 91}, "mean_difference": 0.0, "mean_absolute_difference_as_percent_of_the_mean_size": null, "mean_absolute_difference_in_changes_between_members_as_percent_of_their_mean_size": null}, "optB88-vdW against rev-vdW-DF2": {"on_each_member's_sign": {"agree": 0, "disagree": 0, "too_close_to_tell": 14}, "on_each_pair's_order": {"agree": 0, "disagree": 0, "too_close_to_tell": 91}, "mean_difference": 0.0, "mean_absolute_difference_as_percent_of_the_mean_size": null, "mean_absolute_difference_in_changes_between_members_as_percent_of_their_mean_size": null}, "RPBE against rev-vdW-DF2": {"on_each_member's_sign": {"agree": 0, "disagree": 0, "too_close_to_tell": 14}, "on_each_pair's_order": {"agree": 0, "disagree": 0, "too_close_to_tell": 91}, "mean_difference": 0.0, "mean_absolute_difference_as_percent_of_the_mean_size": null, "mean_absolute_difference_in_changes_between_members_as_percent_of_their_mean_size": null}}}]}